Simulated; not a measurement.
{"property": "nucleation of a metal on a surface: a small cluster, flat against heaped", "metal": "Mo", "atoms": 6, "substrate": "monolayer 1T-PtSe₂", "series": ["Mo clusters on monolayer 1T-PtSe₂, by the number of atoms", "Clusters of 6 atoms on monolayer 1T-PtSe₂, by the metal", "Clusters of 6 Mo atoms, by the substrate"], "slab": "It's one free-standing layer. Its cell has 48 atoms.", "method": "Plane-wave PAW DFT, with a dipole correction, a 2×2 k-mesh and 0.03 eV of Gaussian smearing, from which the energies are extrapolated to none. r²SCAN+rVV10 (cutoff 570 eV) chose the structures. PBEsol (420 eV) and rev-vdW-DF2 (420 eV) relaxed those again wherever they give a value, with no wider search. Each of these has its own lattice constant. HSE06+D3(BJ) (420 eV) gives single points on r²SCAN+rVV10's structures. In the DFT code each final energy had a search for lower electronic states with collinear spins, which doesn't try every magnetic order. There is no spin–orbit, zero-point or thermal term, and no vibrations were calculated. The free atom is in each method's lowest state, which needn't be the real atom's.", "search": "The learned potentials PET-MAD-S v1.6.0 and PET-OMat-S v1.0.0 (with D3) and a third one relaxed 490 random, grown and altered starts, and any that split or came within 4.3 Å of its periodic image was dropped. r²SCAN+rVV10 at 450 eV on a 1×1 k-mesh shifted off Γ began to relax 26 of their low structures, and went on with 9, of which 3 had the full settings. A potential also chose some of the relaxations' steps, but every structure here ends on DFT's own forces (at most 0.06 eV/Å, or 0.08 in the other relaxed methods).", "definitions": "A cluster is heaped if an atom sits on top of others, or stands over 1.2 Å above one and clearly further from the slab, so an upright one counts. Any other is called flat, and can be tilted, puckered or even three-dimensional. Either may be a saddle. One under which a bond of the slab has parted counts apart, as reacted. Reactions, alloying and defects weren't searched for. But for their difference, the energies are of the lower of flat and heaped, and a positive binding is a gain.", "known_errors": "This method missed our own marks against measurements. In r²SCAN+rVV10, dimers' binding on metals had a median error of 47% (0.09 eV; always guessing the measured median gives 34%), too strong in 6 of 14, with the right sign in 10 of 11 changes over 0.1 eV. Lone atoms' binding, nearly all on metals, had a median error of 26% (0.53 eV; always guessing the measured median gives 15%), too strong in 21 of 26, with the right sign in 48 of 62 changes over 0.1 eV. Whether the flat cluster of six is the lower gave the observed wetting in 50 of 59 pairs, and wrongly said 'wets' in 9 and 'does not wet' in 0, while guessing that metals alone are wetted gets 50. No nitride, silica or passivated face was among these. A search of twice the effort from another seed, on 25 random pairs of this sort, ended over 0.1 eV lower for 8 of 129 structures and as much higher for 1 (by at most 1.2 eV, or 11% of that one's binding against free atoms). It found 6 forms that the first hadn't, and missed 3. With a denser mesh (and a metal one layer thicker) or a wider sheet, the binding per atom of 12 clusters of four against free atoms moved by at most 0.09 eV (2%). Heaped less flat moved by at most 0.11 eV (10% of its mean size), but for one case whose new search missed the lowest heap, by 2.0 eV.", "doubts": ["Some of these results are doubtful; see the notes after them."], "note": "Its flat form's atoms differ in height by 1.6 Å, so that form isn't a level layer.", "energies_eV": {"heaped less flat, for the whole cluster (positive if flat is lower)": {"r²SCAN+rVV10": -1.94, "rev-vdW-DF2": -2.12, "HSE06+D3(BJ)": -1.17}, "binding per atom, against lone adatoms": {"r²SCAN+rVV10": 1.89, "PBEsol": 2.26, "rev-vdW-DF2": 2.13, "HSE06+D3(BJ)": 1.72}, "binding of the last atom, against a lone adatom": {"r²SCAN+rVV10": 3.07, "PBEsol": 3.92, "rev-vdW-DF2": 3.48}, "energy per atom over the bulk metal": {"r²SCAN+rVV10": 2.47, "PBEsol": 2.35, "rev-vdW-DF2": 2.31}, "binding per atom, against free atoms": {"r²SCAN+rVV10": 3.52, "PBEsol": 4.77, "rev-vdW-DF2": 4.45, "HSE06+D3(BJ)": 3.43}, "binding against two clusters, of 4 and 2 atoms": {"r²SCAN+rVV10": 4.21, "PBEsol": 4.85, "rev-vdW-DF2": 4.49, "HSE06+D3(BJ)": 3.47}, "binding against two clusters, of 3 and 3 atoms": {"r²SCAN+rVV10": 3.84, "PBEsol": 4.41, "rev-vdW-DF2": 3.93}}, "agreement_on_the_sign": {"heaped less flat, for the whole cluster (positive if flat is lower)": "all 3 methods agree", "binding per atom, against lone adatoms": "all 4 methods agree"}, "changes_of_form": ["In PBEsol the flat cluster reacted with the surface."], "reacted_over_the_lowest_intact_in_r²SCAN+rVV10_eV": -9.55, "structures_in_r²SCAN+rVV10": {"surface_cell_ang": [[14.74, 0.0], [7.37, 12.76]], "flat": {"shape": "three-dimensional", "raised_atoms": 0, "distances_between_neighbours_ang": [2.14, 2.23, 2.32, 2.33, 2.49, 2.53, 2.55, 2.79, 2.8], "each_atom's_nearest_in_the_slab_ang": ["Se 2.43", "Se 2.58, Pt 2.73, Se 2.75, Se 2.88", "Se 2.69", "Se 2.72", "Se 2.49", "Se 2.56"], "heights_over_the_clean_slab's_highest_atom_but_H_ang": [2.06, 1.29, 2.41, 2.09, 2.31, 2.87], "largest_move_of_a_slab_atom_but_H_ang": 0.65, "bader_charge_e": 1.81, "atoms'_Hirshfeld_moments_muB": [-0.1, -0.2, -1.2, -0.4, 0.1, 1.3], "moment_of_the_cell_muB": 0.0, "highest_filled_and_lowest_empty_level_on_the_mesh_from_the_vacuum_eV": [-4.04, -3.82], "binding_within_the_cluster_lifted_off_and_frozen_eV": 13.16, "binding_of_that_frozen_cluster_to_the_slab_eV": 6.03, "distance_to_its_periodic_image_ang": 10.3, "atoms_from_its_middle_ang": ["Mo -0.20 -1.74 -0.11", "Mo 0.09 0.61 -0.88", "Mo 2.16 -0.90 0.24", "Mo -2.26 -0.67 -0.08", "Mo -1.79 1.50 0.14", "Mo 2.00 1.19 0.70"], "nearest_slab_atoms_ang": ["Se -0.27 -1.55 -2.53", "Se -2.11 1.80 -2.31", "Se 2.07 2.03 -1.72", "Se 3.43 -1.41 -2.08", "Se -3.78 -1.38 -2.23", "Pt -0.30 0.67 -3.58"]}, "heaped": {"shape": "three-dimensional", "raised_atoms": 3, "distances_between_neighbours_ang": [2.43, 2.43, 2.46, 2.47, 2.47, 2.49, 2.49, 2.5, 2.5, 2.85, 2.85, 2.88], "each_atom's_nearest_in_the_slab_ang": ["Se 3.99", "Se 2.44, Se 2.64, Se 2.64", "Se 2.43, Se 2.62, Se 2.63", "Se 2.43, Se 2.62, Se 2.63", "Se 3.99", "Se 4.00"], "heights_over_the_clean_slab's_highest_atom_but_H_ang": [3.24, 1.3, 1.29, 1.29, 3.24, 3.25], "largest_move_of_a_slab_atom_but_H_ang": 0.49, "bader_charge_e": 1.78, "atoms'_Hirshfeld_moments_muB": [0.0, 0.2, 0.1, 0.1, 0.0, 0.1], "moment_of_the_cell_muB": 0.5, "work_function_eV": 3.81, "binding_within_the_cluster_lifted_off_and_frozen_eV": 13.58, "binding_of_that_frozen_cluster_to_the_slab_eV": 7.55, "distance_to_its_periodic_image_ang": 11.9, "atoms_from_its_middle_ang": ["Mo -1.21 0.72 0.97", "Mo -1.43 -0.82 -0.96", "Mo -0.02 1.65 -0.98", "Mo 1.42 -0.84 -0.98", "Mo 0.02 -1.41 0.97", "Mo 1.22 0.70 0.98"], "nearest_slab_atoms_ang": ["Se 0.00 0.00 -2.76", "Se -1.75 3.13 -2.27", "Se 1.83 -3.08 -2.27", "Se 3.57 -0.05 -2.27", "Se 1.74 3.12 -2.27", "Se -1.84 -3.08 -2.27", "Se -3.59 -0.05 -2.27", "Pt -0.01 2.20 -3.89", "Pt 1.90 -1.11 -3.90", "Pt -1.92 -1.11 -3.89"]}, "reacted": {"shape": "three-dimensional", "distances_between_neighbours_ang": [2.55, 2.55, 2.55, 2.56, 2.6, 2.64, 2.66, 2.69, 2.72, 2.78, 2.81, 2.99], "each_atom's_nearest_in_the_slab_ang": ["Se 2.52, Se 2.52, Pt 2.65, Pt 2.77, Se 2.80", "Se 2.49, Se 2.50, Se 2.51, Pt 2.80, Se 2.84", "Se 2.54, Se 2.58, Pt 2.86, Pt 2.89", "Se 2.52, Se 2.54, Pt 2.55, Pt 2.75", "Se 2.53, Se 2.53, Se 2.56, Se 2.89", "Se 2.50, Se 2.50, Se 2.69, Pt 2.76, Pt 2.81, Se 2.81"], "heights_over_the_clean_slab's_highest_atom_but_H_ang": [-1.84, -0.16, 0.37, 0.07, 1.85, 0.11], "slab_bonds_parted": {"Pt–Se": 14}, "largest_move_of_a_slab_atom_but_H_ang": 2.71, "bader_charge_e": 4.97, "atoms'_Hirshfeld_moments_muB": [0.0, 0.0, 0.0, 0.0, 0.0, 0.0], "moment_of_the_cell_muB": 0.0, "highest_filled_and_lowest_empty_level_on_the_mesh_from_the_vacuum_eV": [-5.26, -4.97], "distance_to_its_periodic_image_ang": 11.0, "atoms_from_its_middle_ang": ["Mo -0.23 0.08 -1.91", "Mo 1.69 -1.10 -0.22", "Mo -1.56 0.94 0.30", "Mo -0.96 -1.52 0.00", "Mo 0.22 -0.14 1.78", "Mo 0.84 1.75 0.05"], "nearest_slab_atoms_ang": ["Se 0.76 -2.63 1.50", "Se -0.38 2.28 2.16", "Se 2.89 0.70 1.02", "Se 2.21 -1.06 -2.67", "Se -1.51 -1.16 -3.68", "Se -2.20 -0.78 2.06", "Se 0.93 2.16 -2.73", "Pt -2.31 -3.36 -1.13", "Pt 0.02 -2.52 -2.36", "Se 0.74 4.42 -0.23", "Pt 2.66 3.28 -1.35", "Pt -2.96 -0.39 -1.82", "Pt 2.59 -3.34 -1.64", "Pt -1.04 3.10 -1.54", "Se 4.26 -2.29 0.00", "Pt 4.34 -0.03 -1.06", "Se -4.56 0.78 -0.23", "Se -2.85 1.95 -2.79"]}}, "states_in_HSE06+D3(BJ)": {"flat": {"moment_of_the_cell_muB": 0.0, "highest_filled_and_lowest_empty_level_on_the_mesh_from_the_vacuum_eV": [-4.0, -3.59]}, "heaped": {"moment_of_the_cell_muB": 0.5, "work_function_eV": 3.65}, "clean slab": {"band_edges_from_the_vacuum_on_a_3x3_mesh_through_Gamma_eV": [-6.08, -4.12]}, "D3's_part_of_heaped_less_flat_which_can_jump_with_coordination_eV": 0.43}, "lone_adatom": {"binding_against_the_free_atom_eV": {"r²SCAN+rVV10": 1.63, "PBEsol": 2.51, "rev-vdW-DF2": 2.32, "HSE06+D3(BJ)": 1.71}, "in_r²SCAN+rVV10": {"each_atom's_nearest_in_the_slab_ang": ["Se 2.58, Se 2.58, Se 2.58, Pt 2.91"], "heights_over_the_clean_slab's_highest_atom_but_H_ang": [1.51], "largest_move_of_a_slab_atom_but_H_ang": 0.08, "bader_charge_e": 0.76, "atoms'_Hirshfeld_moments_muB": [3.8], "moment_of_the_cell_muB": 4.5, "work_function_eV": 4.24}}, "free_atom's_unpaired_electrons": {"r²SCAN+rVV10": 6.0, "PBEsol": 6.0, "rev-vdW-DF2": 6.0, "HSE06+D3(BJ)": 6.0}, "bulk_metal_cohesive_energy_eV": {"r²SCAN+rVV10": 5.99, "PBEsol": 7.12, "rev-vdW-DF2": 6.76}, "clean_slab_in_r²SCAN+rVV10": {"band_edges_from_the_vacuum_on_a_3x3_mesh_through_Gamma_eV": [-5.95, -4.36]}, "other_runs": "Those of the lone adatom, the clean slab and the other references are in this pair's record of two atoms, and each smaller cluster's in its own.", "notes_on_the_results": {"doubts": ["With 6 Mo a learned potential gave a lower structure that came too near its periodic image, such as an endless chain, so a larger cell may hold a lower and longer shape.", "With 1, 2, 3, 4, 5 and 6 Mo a reacted structure lies lower in r²SCAN+rVV10, so the intact ones that the energies use are only metastable.", "The program questioned the state or energy of the lone adatom in PBEsol (reoriented_spins) and the lone adatom in HSE06+D3(BJ) (excitonic_instability)."]}, "run_times": ["relaxations with a learned potential, and not DFT, 5 runs (54 atoms): 1 to 31 s each on one shared H100.", "search for a cluster's structures on the learned potential PET-MAD-S v1.6.0 (54 atoms): 340 s on 8 vCPUs (AMD EPYC).", "search for a cluster's structures on the learned potential PET-OMat-S v1.0.0 (54 atoms): 338 s on 8 vCPUs (AMD EPYC).", "r²SCAN+rVV10 points of a first look at a cluster, in the DFT code, 13 runs (54 atoms): 450 to 1,318 s each on 8 vCPUs (AMD EPYC, AMD EPYC 9755, Intel Xeon).", "r²SCAN+rVV10 points of a first look at a cluster (first steps chosen on PET-MAD-S v1.6.0, corrected to them), in the DFT code, 8 runs (54 atoms): 455 to 1,726 s each on 8 vCPUs (AMD EPYC, AMD EPYC 9755, Intel Xeon).", "r²SCAN+rVV10 points of a first look at a cluster (first steps chosen on PET-OMat-S v1.0.0, corrected to them), in the DFT code, 5 runs (54 atoms): 590 to 1,154 s each on 8 vCPUs (AMD EPYC, AMD EPYC 9755, Intel Xeon).", "r²SCAN+rVV10 points that relax a cluster, in the DFT code, 4 runs (54 atoms): 105 to 1,131 s each on 8 vCPUs (AMD EPYC, Intel Xeon).", "r²SCAN+rVV10 points that relax a cluster (first steps chosen on PET-OMat-S v1.0.0, corrected to them), in the DFT code, 3 runs (54 atoms): 370 to 912 s each on 8 vCPUs (AMD EPYC, Intel Xeon).", "r²SCAN+rVV10 points that relax a cluster (first steps chosen on PET-MAD-S v1.6.0, corrected to them), in the DFT code, 2 runs (54 atoms): 144 to 436 s each on 8 vCPUs (AMD EPYC, Intel Xeon).", "r²SCAN+rVV10 points that relax a cluster, with the search for lower states, in the DFT code (54 atoms): 3,000 s on 16 vCPUs (Intel Xeon).", "r²SCAN+rVV10 points that relax a cluster, with the search for lower states (first steps chosen on PET-OMat-S v1.0.0, corrected to them), in the DFT code, 2 runs (54 atoms): 1,202 to 1,628 s each on 16 vCPUs (AMD EPYC, AMD EPYC 9755).", "PBEsol points that relax a cluster, with the search for lower states, in the DFT code, 2 runs (54 atoms): 703 to 706 s each on 16 vCPUs (AMD EPYC).", "rev-vdW-DF2 points that relax a cluster, with the search for lower states, in the DFT code (54 atoms): 698 s on 16 vCPUs (Intel Xeon).", "HSE06+D3(BJ) single point of a cluster on its slab, with the search for lower states, in the DFT code, 2 runs (54 atoms): 1,828 to 3,986 s each on 32 vCPUs (AMD EPYC 9755).", "r²SCAN+rVV10 single points of a cluster lifted off its slab, with the search for lower states, in the DFT code, 2 runs (6 atoms): 534 to 861 s each on 8 vCPUs (AMD EPYC, AMD EPYC 9755).", "PBEsol points that relax a cluster, with the search for lower states (first steps chosen on PET-OMat-S v1.0.0, corrected to them), in the DFT code (54 atoms): 287 s on 16 vCPUs (AMD EPYC).", "rev-vdW-DF2 points that relax a cluster, with the search for lower states (first steps chosen on PET-OMat-S v1.0.0, corrected to them), in the DFT code (54 atoms): 188 s on 16 vCPUs (AMD EPYC)."]}